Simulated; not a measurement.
{"formula": "Mg3Au2Al7", "space_group": "R-3m", "property": "plasma frequency and Fermi velocity", "method": {"name": "r²SCAN", "program": "The DFT code and BoltzTraP2 26.3.1", "known_error": "In our tests on 28 metals, its plasma frequencies missed the measured ones by 13% in the median and were mostly too high, most of all in the magnets Fe and FeSn, at 1.7 and 2.6 times the measured."}, "notes": ["BoltzTraP2 interpolated the bands from 826 irreducible k-points. The sums over the Fermi surface are at 300 K, without spin–orbit coupling. The plasma frequency is Drude's, unscreened. All electrons are taken to have one mean free path λ, which isn't calculated. Correlations that make electrons heavier are left out."], "structure": {"cell": {"a": 5.465, "c": 25.369}, "sites": [["Mg", "3a", 0, 0, 0], ["Mg", "6c", 0, 0, 0.1421], ["Au", "6c", 0, 0, 0.3347], ["Al", "3b", 0, 0, 0.5], ["Al", "18h", 0.1638, 0.8362, 0.2495]], "relaxed_in": "r²SCAN", "starting_structure": "a guess, made by putting other elements into a known structure and scaling its cell"}, "values": {"plasma_frequency_eV": 6.05, "rms_fermi_velocity_1e5_m_per_s": 9.46, "resistivity_times_mean_free_path_1e-16_ohm_m2": 13.5, "lowest_plasma_frequency_eV": 3.44, "highest_plasma_frequency_eV": 6.99, "resistivity_times_mean_free_path_along_best_axis_1e-16_ohm_m2": 10.4, "resistivity_times_mean_free_path_along_worst_axis_1e-16_ohm_m2": 33.1}, "ground_state": {"method": "r²SCAN", "program": "dft", "energy_above_hull_meV_per_atom": 131, "magnetic_order": "none"}, "notes_on_the_results": {"notes": ["The plasma frequency is 6.99 eV in the ab plane and 3.44 along c, with a root mean square of 6.05. On their own k-mesh, these sums have 0.28 states per eV and atom at the Fermi level.", "The resistivity times λ is 10.4 × 10⁻¹⁶ Ω m² in the ab plane and 33.1 along c, with a harmonic mean of 13.5."]}, "run_times": {"this_property": ["r²SCAN single point with band energies (12 atoms, 196 k-points, bands at 48 k-points): 9 s on 4 vCPUs (AMD EPYC).", "r²SCAN single point with band energies, 6 runs (12 atoms, 196 k-points): from 9 s (bands at 290 k-points) to 17 s (bands at 826 k-points) on 16 vCPUs (AMD EPYC), summing to 75 s.", "BoltzTraP2, band interpolation and Boltzmann transport, 4 runs (12 atoms, 7 bands): from 7 s (48 irreducible k-points) to 17 s (826 irreducible k-points) on 4 vCPUs (AMD EPYC), summing to 48 s.", "Together these used 24 vCPU-minutes."]}}